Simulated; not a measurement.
{"formula": "Zr2(AsO4)2(SO4)", "space_group": "Cc", "property": "Raman spectrum", "method": {"name": "harmonic modes at Γ, from force constants, Born charges and Raman tensors by perturbation theory in r²SCAN, with Placzek's formula for a powder's areas at 532 nm and 300 K, off resonance", "program": "The DFT code, with our own scripts for the modes, their symmetries and their areas", "known_error": "In our tests on 40 insulators, half of 110 measured Raman lines were met within 1.4%, and nine in ten within 7%; the line of largest area was the one that is measured strongest in 8 of 10 crystals (whose spectra we took from memory), and no efficiency was set against a measured one."}, "notes": ["Strongest means of largest area. Widths aren't calculated, and a narrow line may stand taller.", "Only a few kinds of bond are examined in naming a mode's motion, so it may also stretch others.", "Stability away from Γ wasn't calculated.", "The remaining notes are on the crystal's structure and ground state.", "The gap in r²SCAN is typically 20 to 30% too narrow, by our tests."], "caution": "Some of these results are doubtful; see the notes after them.", "structure": {"cell": {"a": 15.837, "b": 9.092, "c": 9.525, "beta": 124.76}, "sites": [["Zr", "4a", 0, 0.2485, 0], ["Zr", "4a", 0.2227, 0.2493, 0.6481], ["As", "4a", 0.1065, 0.032, 0.8182], ["As", "4a", 0.253, 0.3945, 0.3323], ["S", "4a", 0.4692, 0.1085, 0.8229], ["O", "4a", 0.0233, 0.0709, 0.1476], ["O", "4a", 0.0377, 0.1417, 0.8588], ["O", "4a", 0.0625, 0.3224, 0.4693], ["O", "4a", 0.1433, 0.3247, 0.1662], ["O", "4a", 0.1772, 0.1351, 0.7772], ["O", "4a", 0.1857, 0.0751, 0.486], ["O", "4a", 0.2591, 0.3742, 0.5121], ["O", "4a", 0.2568, 0.4256, 0.8017], ["O", "4a", 0.3484, 0.3028, 0.3446], ["O", "4a", 0.3789, 0.1775, 0.8056], ["O", "4a", 0.4684, 0.0496, 0.3555], ["O", "4a", 0.4634, 0.1274, 0.6647]], "relaxed_in": "r²SCAN", "starting_structure": "a guess, made by putting other elements into another crystal's structure, and relaxing or resizing it with learned potentials"}, "values": {"lines_allowed_by_symmetry": 99, "strongest_line_cm-1": 841, "strongest_line_percent_of_area": 6, "strongest_line_efficiency_1e-9_per_cm_per_sr": 28, "total_efficiency_1e-9_per_cm_per_sr": 440, "lines": [{"frequency_cm-1": 16, "symmetry": "A″", "area_percent_of_strongest": null, "kinetic_energy_and_motion": "O 96%; turns AsO₄ groups"}, {"frequency_cm-1": 37, "symmetry": "A′", "area_percent_of_strongest": null, "kinetic_energy_and_motion": "O 88%; turns AsO₄ groups"}, {"frequency_cm-1": 39, "symmetry": "A″", "area_percent_of_strongest": null, "kinetic_energy_and_motion": "O 88%; turns AsO₄ groups"}, {"frequency_cm-1": 81, "symmetry": "A″", "area_percent_of_strongest": "<1", "kinetic_energy_and_motion": "O 78%"}, {"frequency_cm-1": 81, "symmetry": "A′", "area_percent_of_strongest": 7, "kinetic_energy_and_motion": "O 75%, As 15%"}, {"frequency_cm-1": 96, "symmetry": "A′", "area_percent_of_strongest": 15, "kinetic_energy_and_motion": "O 71%"}, {"frequency_cm-1": 97, "symmetry": "A″", "area_percent_of_strongest": 4, "kinetic_energy_and_motion": "O 64%, As 32%; shifts AsO₄ groups"}, {"frequency_cm-1": 102, "symmetry": "A″", "area_percent_of_strongest": 9, "kinetic_energy_and_motion": "O 49%, As 26%, Zr 24%"}, {"frequency_cm-1": 102, "symmetry": "A′", "area_percent_of_strongest": 21, "kinetic_energy_and_motion": "O 65%, Zr 26%"}, {"frequency_cm-1": 108, "symmetry": "A′", "area_percent_of_strongest": 3, "kinetic_energy_and_motion": "O 45%, Zr 29%, As 21%"}, {"frequency_cm-1": 109, "symmetry": "A″", "area_percent_of_strongest": 2, "kinetic_energy_and_motion": "O 39%, Zr 28%, As 23%"}, {"frequency_cm-1": 114, "symmetry": "A′", "area_percent_of_strongest": 13, "kinetic_energy_and_motion": "O 58%, As 21%"}, {"frequency_cm-1": 115, "symmetry": "A′", "area_percent_of_strongest": 3, "kinetic_energy_and_motion": "O 42%, As 35%, Zr 22%"}, {"frequency_cm-1": 118, "symmetry": "A″", "area_percent_of_strongest": 7, "kinetic_energy_and_motion": "O 38%, Zr 33%, As 28%"}, {"frequency_cm-1": 120, "symmetry": "A′", "area_percent_of_strongest": 9, "kinetic_energy_and_motion": "O 50%, As 19%, Zr 18%"}, {"frequency_cm-1": 128, "symmetry": "A′", "area_percent_of_strongest": 6, "kinetic_energy_and_motion": "O 65%, As 19%"}, {"frequency_cm-1": 129, "symmetry": "A″", "area_percent_of_strongest": 2, "kinetic_energy_and_motion": "O 54%, Zr 24%"}, {"frequency_cm-1": 133, "symmetry": "A′", "area_percent_of_strongest": 12, "kinetic_energy_and_motion": "O 63%, Zr 16%"}, {"frequency_cm-1": 138, "symmetry": "A″", "area_percent_of_strongest": 1, "kinetic_energy_and_motion": "O 62%, Zr 16%"}, {"frequency_cm-1": 148, "symmetry": "A′", "area_percent_of_strongest": 17, "kinetic_energy_and_motion": "O 82%"}, {"frequency_cm-1": 160, "symmetry": "A″", "area_percent_of_strongest": 4, "kinetic_energy_and_motion": "O 71%, Zr 15%"}, {"frequency_cm-1": 163, "symmetry": "A″", "area_percent_of_strongest": 6, "kinetic_energy_and_motion": "O 80%"}, {"frequency_cm-1": 173, "symmetry": "A″", "area_percent_of_strongest": 2, "kinetic_energy_and_motion": "O 80%"}, {"frequency_cm-1": 182, "symmetry": "A′", "area_percent_of_strongest": 3, "kinetic_energy_and_motion": "O 88%; turns AsO₄ groups"}, {"frequency_cm-1": 192, "symmetry": "A″", "area_percent_of_strongest": 6, "kinetic_energy_and_motion": "O 50%, Zr 41%"}, {"frequency_cm-1": 204, "symmetry": "A′", "area_percent_of_strongest": 10, "kinetic_energy_and_motion": "O 81%"}, {"frequency_cm-1": 204, "symmetry": "A″", "area_percent_of_strongest": 4, "kinetic_energy_and_motion": "O 86%; turns AsO₄ groups"}, {"frequency_cm-1": 206, "symmetry": "A′", "area_percent_of_strongest": 14, "kinetic_energy_and_motion": "O 71%, Zr 22%"}, {"frequency_cm-1": 215, "symmetry": "A′", "area_percent_of_strongest": 12, "kinetic_energy_and_motion": "O 65%, Zr 29%"}, {"frequency_cm-1": 216, "symmetry": "A″", "area_percent_of_strongest": 19, "kinetic_energy_and_motion": "O 76%"}, {"frequency_cm-1": 218, "symmetry": "A″", "area_percent_of_strongest": 7, "kinetic_energy_and_motion": "O 59%, Zr 36%"}, {"frequency_cm-1": 226, "symmetry": "A′", "area_percent_of_strongest": 15, "kinetic_energy_and_motion": "O 64%, Zr 31%"}, {"frequency_cm-1": 229, "symmetry": "A″", "area_percent_of_strongest": 3, "kinetic_energy_and_motion": "Zr 49%, O 47%"}, {"frequency_cm-1": 241, "symmetry": "A″", "area_percent_of_strongest": 6, "kinetic_energy_and_motion": "O 75%"}, {"frequency_cm-1": 244, "symmetry": "A′", "area_percent_of_strongest": 33, "kinetic_energy_and_motion": "O 49%, Zr 43%"}, {"frequency_cm-1": 251, "symmetry": "A′", "area_percent_of_strongest": 8, "kinetic_energy_and_motion": "O 75%, Zr 20%"}, {"frequency_cm-1": 251, "symmetry": "A″", "area_percent_of_strongest": 22, "kinetic_energy_and_motion": "O 50%, Zr 47%"}, {"frequency_cm-1": 252, "symmetry": "A′", "area_percent_of_strongest": 4, "kinetic_energy_and_motion": "O 70%, Zr 24%"}, {"frequency_cm-1": 259, "symmetry": "A″", "area_percent_of_strongest": 2, "kinetic_energy_and_motion": "O 60%, Zr 29%"}, {"frequency_cm-1": 262, "symmetry": "A′", "area_percent_of_strongest": 4, "kinetic_energy_and_motion": "O 81%, Zr 15%"}, {"frequency_cm-1": 273, "symmetry": "A″", "area_percent_of_strongest": 2, "kinetic_energy_and_motion": "O 71%, Zr 21%"}, {"frequency_cm-1": 275, "symmetry": "A′", "area_percent_of_strongest": 4, "kinetic_energy_and_motion": "O 82%"}, {"frequency_cm-1": 290, "symmetry": "A″", "area_percent_of_strongest": 8, "kinetic_energy_and_motion": "O 85%; bends AsO₄ groups"}, {"frequency_cm-1": 295, "symmetry": "A″", "area_percent_of_strongest": 5, "kinetic_energy_and_motion": "O 78%"}, {"frequency_cm-1": 296, "symmetry": "A′", "area_percent_of_strongest": 15, "kinetic_energy_and_motion": "O 78%, Zr 16%"}, {"frequency_cm-1": 308, "symmetry": "A′", "area_percent_of_strongest": 12, "kinetic_energy_and_motion": "O 87%; bends AsO₄ groups"}, {"frequency_cm-1": 314, "symmetry": "A″", "area_percent_of_strongest": "<1", "kinetic_energy_and_motion": "O 77%"}, {"frequency_cm-1": 331, "symmetry": "A′", "area_percent_of_strongest": 16, "kinetic_energy_and_motion": "O 92%; bends AsO₄ groups"}, {"frequency_cm-1": 339, "symmetry": "A″", "area_percent_of_strongest": 11, "kinetic_energy_and_motion": "O 83%; bends AsO₄ groups"}, {"frequency_cm-1": 342, "symmetry": "A′", "area_percent_of_strongest": 93, "kinetic_energy_and_motion": "O 75%, As 19%; bends AsO₄ groups"}, {"frequency_cm-1": 352, "symmetry": "A′", "area_percent_of_strongest": 40, "kinetic_energy_and_motion": "O 67%, As 27%; bends AsO₄ groups"}, {"frequency_cm-1": 358, "symmetry": "A″", "area_percent_of_strongest": 2, "kinetic_energy_and_motion": "O 89%; bends AsO₄ groups"}, {"frequency_cm-1": 361, "symmetry": "A″", "area_percent_of_strongest": "<1", "kinetic_energy_and_motion": "O 59%, As 27%; bends AsO₄ groups"}, {"frequency_cm-1": 368, "symmetry": "A′", "area_percent_of_strongest": 3, "kinetic_energy_and_motion": "O 70%, As 16%; bends AsO₄ groups"}, {"frequency_cm-1": 376, "symmetry": "A″", "area_percent_of_strongest": "<1", "kinetic_energy_and_motion": "O 53%, As 42%; bends AsO₄ groups"}, {"frequency_cm-1": 383, "symmetry": "A′", "area_percent_of_strongest": 2, "kinetic_energy_and_motion": "As 44%, O 37%, Zr 19%"}, {"frequency_cm-1": 396, "symmetry": "A″", "area_percent_of_strongest": "<1", "kinetic_energy_and_motion": "O 73%, As 16%; bends AsO₄ groups"}, {"frequency_cm-1": 399, "symmetry": "A″", "area_percent_of_strongest": "<1", "kinetic_energy_and_motion": "O 44%, As 43%; bends AsO₄ groups"}, {"frequency_cm-1": 418, "symmetry": "A′", "area_percent_of_strongest": 7, "kinetic_energy_and_motion": "O 49%, As 31%, Zr 20%"}, {"frequency_cm-1": 422, "symmetry": "A″", "area_percent_of_strongest": "<1", "kinetic_energy_and_motion": "O 43%, As 33%, Zr 23%; bends AsO₄ groups"}, {"frequency_cm-1": 429, "symmetry": "A′", "area_percent_of_strongest": 5, "kinetic_energy_and_motion": "O 48%, As 30%, Zr 21%"}, {"frequency_cm-1": 435, "symmetry": "A′", "area_percent_of_strongest": 3, "kinetic_energy_and_motion": "O 99%; bends SO₄ groups"}, {"frequency_cm-1": 437, "symmetry": "A″", "area_percent_of_strongest": 2, "kinetic_energy_and_motion": "O 95%; bends SO₄ groups"}, {"frequency_cm-1": 438, "symmetry": "A′", "area_percent_of_strongest": 25, "kinetic_energy_and_motion": "O 83%; bends SO₄ groups"}, {"frequency_cm-1": 441, "symmetry": "A″", "area_percent_of_strongest": 5, "kinetic_energy_and_motion": "O 97%; bends SO₄ groups"}, {"frequency_cm-1": 453, "symmetry": "A′", "area_percent_of_strongest": 6, "kinetic_energy_and_motion": "O 60%, As 34%; bends AsO₄ groups"}, {"frequency_cm-1": 465, "symmetry": "A″", "area_percent_of_strongest": 4, "kinetic_energy_and_motion": "O 57%, As 31%; bends AsO₄ groups"}, {"frequency_cm-1": 487, "symmetry": "A′", "area_percent_of_strongest": 15, "kinetic_energy_and_motion": "O 59%, As 29%; bends AsO₄ groups"}, {"frequency_cm-1": 503, "symmetry": "A″", "area_percent_of_strongest": "<1", "kinetic_energy_and_motion": "O 60%, As 26%; bends AsO₄ groups"}, {"frequency_cm-1": 596, "symmetry": "A″", "area_percent_of_strongest": "<1", "kinetic_energy_and_motion": "O 69%, S 30%; bends SO₄ groups"}, {"frequency_cm-1": 597, "symmetry": "A′", "area_percent_of_strongest": 3, "kinetic_energy_and_motion": "O 70%, S 29%; bends SO₄ groups"}, {"frequency_cm-1": 604, "symmetry": "A″", "area_percent_of_strongest": 1, "kinetic_energy_and_motion": "O 70%, S 30%; bends SO₄ groups"}, {"frequency_cm-1": 607, "symmetry": "A′", "area_percent_of_strongest": 5, "kinetic_energy_and_motion": "O 70%, S 28%; bends SO₄ groups"}, {"frequency_cm-1": 642, "symmetry": "A′", "area_percent_of_strongest": 10, "kinetic_energy_and_motion": "O 72%, S 28%; bends SO₄ groups"}, {"frequency_cm-1": 648, "symmetry": "A″", "area_percent_of_strongest": 3, "kinetic_energy_and_motion": "O 73%, S 25%; bends SO₄ groups"}, {"frequency_cm-1": 829, "symmetry": "A′", "area_percent_of_strongest": 24, "kinetic_energy_and_motion": "O 86%; stretches As–O antisymmetrically"}, {"frequency_cm-1": 836, "symmetry": "A′", "area_percent_of_strongest": 40, "kinetic_energy_and_motion": "O 85%, As 15%; stretches As–O antisymmetrically"}, {"frequency_cm-1": 837, "symmetry": "A″", "area_percent_of_strongest": 34, "kinetic_energy_and_motion": "O 84%, As 16%; stretches As–O antisymmetrically"}, {"frequency_cm-1": 839, "symmetry": "A′", "area_percent_of_strongest": 23, "kinetic_energy_and_motion": "O 85%, As 15%; stretches As–O antisymmetrically"}, {"frequency_cm-1": 841, "symmetry": "A″", "area_percent_of_strongest": 100, "kinetic_energy_and_motion": "O 86%; stretches As–O antisymmetrically"}, {"frequency_cm-1": 847, "symmetry": "A″", "area_percent_of_strongest": 42, "kinetic_energy_and_motion": "O 86%; stretches As–O antisymmetrically"}, {"frequency_cm-1": 850, "symmetry": "A′", "area_percent_of_strongest": 40, "kinetic_energy_and_motion": "O 86%; stretches As–O antisymmetrically"}, {"frequency_cm-1": 858, "symmetry": "A″", "area_percent_of_strongest": 80, "kinetic_energy_and_motion": "O 86%; stretches As–O antisymmetrically"}, {"frequency_cm-1": 864, "symmetry": "A′", "area_percent_of_strongest": 76, "kinetic_energy_and_motion": "O 87%; stretches As–O antisymmetrically"}, {"frequency_cm-1": 951, "symmetry": "A″", "area_percent_of_strongest": 53, "kinetic_energy_and_motion": "O 82%; stretches As–O antisymmetrically"}, {"frequency_cm-1": 954, "symmetry": "A″", "area_percent_of_strongest": 30, "kinetic_energy_and_motion": "O 86%; stretches As–O antisymmetrically"}, {"frequency_cm-1": 955, "symmetry": "A′", "area_percent_of_strongest": 66, "kinetic_energy_and_motion": "O 85%; stretches As–O antisymmetrically"}, {"frequency_cm-1": 975, "symmetry": "A″", "area_percent_of_strongest": 6, "kinetic_energy_and_motion": "O 97%; stretches As–O symmetrically"}, {"frequency_cm-1": 981, "symmetry": "A′", "area_percent_of_strongest": 42, "kinetic_energy_and_motion": "O 96%; stretches As–O"}, {"frequency_cm-1": 984, "symmetry": "A″", "area_percent_of_strongest": 19, "kinetic_energy_and_motion": "O 95%; stretches As–O"}, {"frequency_cm-1": 1000, "symmetry": "A′", "area_percent_of_strongest": 62, "kinetic_energy_and_motion": "O 99%; stretches As–O symmetrically"}, {"frequency_cm-1": 1065, "symmetry": "A″", "area_percent_of_strongest": 2, "kinetic_energy_and_motion": "O 96%; stretches S–O symmetrically"}, {"frequency_cm-1": 1071, "symmetry": "A′", "area_percent_of_strongest": 75, "kinetic_energy_and_motion": "O 90%; stretches S–O"}, {"frequency_cm-1": 1086, "symmetry": "A′", "area_percent_of_strongest": 16, "kinetic_energy_and_motion": "O 66%, S 33%; stretches S–O antisymmetrically"}, {"frequency_cm-1": 1109, "symmetry": "A″", "area_percent_of_strongest": 34, "kinetic_energy_and_motion": "O 62%, S 37%; stretches S–O antisymmetrically"}, {"frequency_cm-1": 1118, "symmetry": "A′", "area_percent_of_strongest": 31, "kinetic_energy_and_motion": "O 57%, S 42%; stretches S–O antisymmetrically"}, {"frequency_cm-1": 1163, "symmetry": "A″", "area_percent_of_strongest": 20, "kinetic_energy_and_motion": "O 64%, S 34%; stretches S–O antisymmetrically"}, {"frequency_cm-1": 1169, "symmetry": "A′", "area_percent_of_strongest": 24, "kinetic_energy_and_motion": "O 64%, S 35%; stretches S–O antisymmetrically"}, {"frequency_cm-1": 1194, "symmetry": "A″", "area_percent_of_strongest": 5, "kinetic_energy_and_motion": "O 61%, S 37%; stretches S–O antisymmetrically"}], "optical_modes_by_where_symmetry_allows_them": {"Raman and infrared": "49A′ + 50A″"}, "mean_electronic_permittivity": 2.86}, "ground_state": {"method": "r²SCAN", "program": "dft", "energy_above_hull_meV_per_atom": 0, "magnetic_order": "none"}, "notes_on_the_results": {"notes": ["Its lines under 50 cm⁻¹ aren't counted among the strongest, in the shares or in the efficiencies. They lie close to the laser's own line, and their areas go nearly as the inverse square of an unsure frequency. As calculated, and in percent of the strongest line above 50 cm⁻¹, those areas are 39 at 16, 50 at 37 and 5 at 39 cm⁻¹.", "The line at 342 cm⁻¹ is 93% as strong as the strongest, so a small error could make them change places.", "In the vibration at 841 cm⁻¹, with the largest move of an atom taken as 0.1 Å, the first-order changes of length include −0.12 to +0.12 Å for As–O (1.67 to 1.68 Å long) and −0.10 to +0.10 Å for Zr–O (2.01 to 2.26 Å long, and changing most at 2.01).", "For the three strongest lines above 50 cm⁻¹, the sites with at least 15% of the kinetic energy are: O2 (27%) and O6 (23%) in the A″ line at 841 cm⁻¹; O7 (22%) and O9 (17%) in the A′ line at 342 cm⁻¹; O4 (28%) and O7 (21%) in the A″ line at 858 cm⁻¹. An element's sites are numbered in the structure's order.", "The lowest frequency is too near zero to tell whether the crystal would distort, since for such a vibration a real one under 20 cm⁻¹ can't be told from an imaginary one.", "Polar modes are given at their transverse frequencies, with only the Raman area that is scattered within about 15 cm⁻¹ of those. Their longitudinal and oblique waves scatter at other frequencies, up to 1216 cm⁻¹, and are left out of the lines, the total and the shares."]}, "run_times": {"this_property": ["r²SCAN DFPT Γ-point phonons, permittivity and Born charges with their ground state (34 atoms, 16 k-points, further k-points of its own for the field's response): 4.5 min on 16 vCPUs (Intel Xeon).", "r²SCAN DFPT Raman tensors and χ⁽²⁾ with their ground state (34 atoms, 2×2×2 k-mesh, further k-points of its own for the field's response): 95 s on 16 vCPUs (AMD EPYC).", "Together these used 98 vCPU-minutes."]}}